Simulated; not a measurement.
{"material": "I4/mmm Ca₄Bi₂O(001) on I4/mmm Ba₄As₂O(001)", "family": "junctions of semiconductors and insulators", "design": {"substrate": "Ba4As2O", "film": "Ca4Bi2O", "fit": 1}, "method": "One abrupt interface between two stoichiometric slabs in vacuum, at 0 K, with the film strained to the substrate. Indices are on the axes of each space group's standard setting. Each crystal was relaxed beforehand in r²SCAN+rVV10 in VASP. The learned potential PET-MAD ranked its faces and endings, and with D3 chose the arrangement, and but for magnetic metals and some other magnets set the film's thinning and inner displacements and each slab's far face, which DFT holds as they are. r²SCAN+rVV10 in our DFT code (PAW, 480 eV, dipole correction) relaxed up to 6 Å on each side of the interface, and the same atoms of each slab alone, for up to three pairs of endings. The values are those of the pair with the highest work of separation less the cost of its two cuts, which is the potential's less what the bare slabs gain in DFT. Band edges are those of the unstrained bulk crystals in HSE06, plus any spin–orbit shift from r²SCAN in VASP, lined up by the atoms' potentials in each slab's middle, and followed to the interface along any field there.", "check_against_measurements": {"summary": "The valence offsets were compared with published measurements on 103 pairs, whatever face was measured, and the conduction offsets on 40, many of them derived from measured gaps. They were 0.91 and 0.93 eV off (root mean square). Half of the valence offsets were within 0.38 eV, but 19 missed by over 1 eV, and the worst by 3.9 eV. Sorted afterwards, those with a face that is said to be made neutral by a partly filled plane, or with a warning of a field, did no better than predicting no change, and those with a gap of over 6 eV were about 1.2 eV off. The work and the dipole are unchecked. About a fifth of the library was added after this comparison: most of its magnets, ordered alloys and semimetals, every crystal of over 24 atoms, and those with Pr, Nd or a noble gas.", "properties": {"valence offset": {"bar": "missed, with a mean error in a change of 0.92 eV, against a bar of 0.35 and 1.76 for predicting no change", "least_change_taken_as_resolved": "0.95 eV"}, "conduction offset": {"bar": "missed, with a mean error in a change of 0.70 eV, against a bar of 0.35 and 1.42 for predicting no change", "least_change_taken_as_resolved": "0.95 eV"}}}, "known_limit": "Our DFT code often warns that a k-mesh, which is shifted off Γ, lacks the crystal's symmetry. For 107 bulk crystals with that warning, the HSE06 gaps were within 0.1 eV of VASP's. Its effect on the slabs is untested.", "warnings": ["Nothing tests how far the two crystals would react in time, or whether this interface could be grown. Other faces, endings or oxygen contents can give very different values."], "caution": "Some of these results are doubtful; see the notes after them.", "substrate": {"formula": "Ba4As2O", "space_group": "I4/mmm", "lattice_lengths_A": [5.136, 5.136, 17.242], "face": "(001)", "cells_in_the_ending": 1, "outer_planes_before_relaxing": "Ba, As at 0.7 Å", "on_the_relaxed_bare_face": "each element's outermost atom lies at a depth of 0.0 Å for Ba, 0.7 Å for As and 2.6 Å for O", "hse06_gap_eV": 1.13, "r2scan_rvv10_gap_without_spin_orbit_coupling_eV": 0.94, "spin_orbit_coupling_included": true, "bare_ionisation_energy_eV": 3.3, "bare_electron_affinity_eV": 2.17}, "film": {"formula": "Ca4Bi2O", "space_group": "I4/mmm", "lattice_lengths_A": [4.722, 4.722, 16.466], "face": "(001)", "cells_in_the_ending": 1, "outer_planes_before_relaxing": "Ca, Bi at 0.4 Å, Ca₂O at 2.7 Å", "on_the_relaxed_bare_face": "each element's outermost atom lies at a depth of 0.0 Å for Ca, 0.2 Å for Bi and 2.5 Å for O", "note": "The lattice lengths are the unstrained crystal's, and the bare levels the strained film's.", "hse06_gap_eV": 0.92, "r2scan_rvv10_gap_without_spin_orbit_coupling_eV": 1.15, "spin_orbit_coupling_included": true, "bare_ionisation_energy_eV": 3.37, "bare_electron_affinity_eV": 2.44}, "fit": "5 cells of Ca₄Bi₂O(001) on 4 of Ba₄As₂O(001), with [120] along [010], in 105.5 Å² and 189 atoms; the film is strained by −2.7% and −2.7% in the plane and +1.6% along its normal", "values": {"valence_offset_eV": 1.78, "conduction_offset_eV": 1.57, "work_of_separation_J_per_m2": 0.5, "shortest_distance_across_A": 3.08, "interface_dipole_eV": 1.84, "alignment": "a broken gap (type III), with the lower conduction edge in Ba₄As₂O and the higher valence edge in Ca₄Bi₂O"}, "standard_errors": {"valence_offset_eV": 0.2, "conduction_offset_eV": 0.2, "interface_dipole_eV": 0.2}, "definitions": {"valence_offset_eV": "The film's valence edge less the substrate's.", "conduction_offset_eV": "The film's conduction edge less the substrate's.", "work_of_separation_J_per_m2": "The energy to part the interface into two relaxed slabs, with the film still strained.", "shortest_distance_across_A": "The shortest distance between an atom of the substrate and one of the film.", "interface_dipole_eV": "How far joining raises the film's levels against the substrate's, from where a common vacuum level puts them.", "standard_errors": "Rough allowances for tied endings, a field in a slab, charge in r²SCAN's bands or a semimetal's gap on the k-mesh. They aren't statistical, and leave out the method's own error."}, "search": ["the learned potential PET-MAD, with D3's dispersion, relaxed 32 placings, and has a work of separation of 0.60 J/m² for this one", "Ba₄As₂O ends, before relaxing and in one cell of its face, in Ba, As at 0.7 Å", "Ca₄Bi₂O ends, before relaxing and in one cell of its face, in Ca, Bi at 0.4 Å, Ca₂O at 2.7 Å"], "other_endings": [], "bonding": "shortest distance across 3.08 Å (Ca–As, the film's atom first); contacts within 1.17 times their covalent radii and 0.7 Å of both atoms' shortest: Ca–As 3.8 per nm² at 3.08–3.10 Å, Ca–Ba 4.7 per nm² at 3.37–3.65 Å, Bi–Ba 4.7 per nm² at 3.46–3.87 Å", "structure": {"cell_A": [[10.272, 0.0, 0.0], [0.0, 10.272, 0.0], [0.0, 0.0, 61.44]], "symbols": "Ba As Ba Ba O As Ba Ba As Ba Ba O As Ba Ba As Ba Ba O As Ba Ba As Ba Ba O As Ba Ba As Ba Ba O As Ba Ba As Ba Ba O As Ba Ba As Ba Ba O As Ba Ba As Ba Ba O As Ba Ba As Ba Ba O As Ba Ba As Ba Ba O As Ba Ba As Ba Ba O As Ba Ba As Ba Ba O As Ba Ca Bi Ca Ca O Bi Ca Ca Bi Ca Ca O Bi Ca Ca Bi Ca Ca O Bi Ca Ca Bi Ca Ca O Bi Ca Ca Bi Ca Ca O Bi Ca Ca Bi Ca Ca O Bi Ca Ca Bi Ca Ca O Bi Ca Ca Bi Ca Ca O Bi Ca Ca Bi Ca Ca O Bi Ca Ca Bi Ca Ca O Bi Ca Ca Bi Ca Ca O Bi Ca Ca Bi Ca Ca O Bi Ca Ca Bi Ca Ca O Bi Ca Ca Bi Ca Ca O Bi Ca Ca Bi Ca Ca O Bi Ca", "substrate_atoms": 84, "positions_from_the_learned_potential_A": [[0.0, 0.01, 6.52], [2.56, 2.57, 7.25], [2.57, 0.0, 9.5], [10.27, 2.57, 9.5], [0.0, 0.0, 9.09], [2.57, 2.57, 11.99], [0.0, 0.0, 12.67], [2.57, 2.57, 15.25], [0.0, 0.0, 15.93], [0.0, 2.57, 18.27], [2.57, 0.0, 18.27], [2.57, 2.57, 18.27], [0.0, 0.0, 20.61], [2.57, 2.57, 21.29], [0.0, 0.0, 23.87], [2.57, 2.57, 24.55], [2.59, 0.23, 26.97], [10.02, 2.57, 27.02], [0.03, 10.27, 27.51], [2.8, 2.48, 29.36], [0.14, 0.02, 30.02], [0.0, 5.15, 6.52], [2.56, 7.7, 7.25], [2.57, 5.14, 9.5], [10.27, 7.71, 9.5], [0.0, 5.14, 9.09], [2.57, 7.7, 11.99], [0.0, 5.14, 12.67], [2.57, 7.7, 15.25], [0.0, 5.14, 15.93], [0.0, 7.7, 18.27], [2.57, 5.14, 18.27], [2.57, 7.7, 18.27], [0.0, 5.14, 20.61], [2.57, 7.7, 21.29], [0.0, 5.14, 23.87], [2.57, 7.7, 24.55], [2.55, 4.84, 26.99], [0.25, 7.7, 27.01], [10.26, 5.13, 27.24], [2.52, 7.46, 29.36], [10.18, 5.18, 29.93], [5.14, 0.01, 6.52], [7.7, 2.57, 7.25], [7.7, 0.0, 9.5], [5.13, 2.57, 9.5], [5.14, 0.0, 9.09], [7.7, 2.57, 11.99], [5.14, 0.0, 12.67], [7.7, 2.57, 15.25], [5.14, 0.0, 15.93], [5.14, 2.57, 18.27], [7.7, 0.0, 18.27], [7.7, 2.57, 18.27], [5.14, 0.0, 20.61], [7.7, 2.57, 21.29], [5.14, 0.0, 23.87], [7.7, 2.57, 24.55], [7.72, 10.02, 27.05], [5.41, 2.55, 26.92], [5.15, 10.26, 27.23], [7.73, 2.77, 29.36], [5.15, 0.0, 29.91], [5.14, 5.15, 6.52], [7.7, 7.7, 7.25], [7.7, 5.14, 9.5], [5.13, 7.71, 9.5], [5.14, 5.14, 9.09], [7.7, 7.7, 11.99], [5.14, 5.14, 12.67], [7.7, 7.7, 15.25], [5.14, 5.14, 15.93], [5.14, 7.7, 18.27], [7.7, 5.14, 18.27], [7.7, 7.7, 18.27], [5.14, 5.14, 20.61], [7.7, 7.7, 21.29], [5.14, 5.14, 23.87], [7.7, 7.7, 24.55], [7.7, 5.4, 26.92], [4.86, 7.69, 26.95], [5.13, 5.12, 26.97], [7.48, 7.71, 29.36], [5.13, 5.11, 29.73], [6.12, 8.19, 54.92], [5.1, 5.11, 54.74], [4.07, 7.16, 52.33], [7.15, 6.14, 52.33], [6.12, 8.19, 52.41], [5.1, 5.11, 49.96], [6.12, 8.19, 49.55], [5.1, 5.11, 46.72], [6.13, 8.19, 46.31], [7.15, 6.14, 43.95], [4.07, 7.16, 43.95], [5.1, 5.11, 43.95], [6.12, 8.19, 41.59], [5.1, 5.11, 41.18], [6.13, 8.19, 38.35], [5.1, 5.11, 37.94], [4.09, 7.18, 35.6], [7.17, 6.11, 35.61], [6.12, 8.16, 35.89], [5.11, 5.11, 33.22], [3.63, 2.28, 32.29], [8.18, 4.08, 54.92], [7.15, 1.0, 54.74], [6.12, 3.05, 52.33], [9.21, 2.03, 52.33], [8.18, 4.08, 52.41], [7.15, 1.0, 49.96], [8.18, 4.08, 49.55], [7.15, 1.0, 46.72], [8.18, 4.08, 46.31], [9.21, 2.03, 43.95], [6.12, 3.06, 43.95], [7.15, 1.0, 43.95], [8.18, 4.08, 41.59], [7.15, 1.0, 41.18], [8.18, 4.08, 38.35], [7.15, 1.0, 37.94], [6.1, 3.04, 35.61], [9.15, 2.08, 35.68], [8.15, 4.08, 35.89], [7.08, 0.78, 33.16], [6.62, 7.94, 32.25], [2.01, 6.13, 54.92], [0.99, 3.05, 54.74], [10.23, 5.11, 52.33], [3.04, 4.08, 52.33], [2.02, 6.14, 52.41], [0.99, 3.06, 49.96], [2.01, 6.14, 49.55], [0.99, 3.05, 46.72], [2.02, 6.14, 46.31], [3.04, 4.08, 43.95], [10.23, 5.11, 43.95], [0.99, 3.06, 43.95], [2.02, 6.14, 41.59], [0.99, 3.06, 41.18], [2.02, 6.14, 38.35], [0.99, 3.06, 37.94], [10.24, 5.11, 35.56], [3.03, 4.11, 35.61], [2.04, 6.14, 35.89], [0.78, 3.11, 33.14], [10.21, 10.24, 33.37], [4.07, 2.03, 54.92], [3.04, 9.22, 54.74], [2.01, 1.0, 52.33], [5.1, 10.25, 52.33], [4.07, 2.03, 52.41], [3.04, 9.22, 49.96], [4.07, 2.03, 49.55], [3.04, 9.22, 46.72], [4.07, 2.03, 46.31], [5.1, 10.25, 43.95], [2.02, 1.0, 43.95], [3.04, 9.22, 43.95], [4.07, 2.03, 41.59], [3.04, 9.22, 41.18], [4.07, 2.03, 38.35], [3.04, 9.22, 37.94], [2.06, 1.06, 35.67], [5.09, 10.24, 35.57], [4.07, 2.06, 35.89], [3.1, 9.44, 33.15], [2.29, 6.6, 32.26], [10.23, 10.24, 54.92], [9.21, 7.16, 54.74], [8.18, 9.22, 52.33], [0.99, 8.19, 52.33], [10.23, 10.24, 52.41], [9.21, 7.16, 49.96], [10.23, 10.25, 49.55], [9.21, 7.16, 46.72], [10.24, 10.25, 46.31], [0.99, 8.19, 43.95], [8.18, 9.22, 43.95], [9.21, 7.17, 43.95], [10.23, 10.25, 41.59], [9.21, 7.17, 41.18], [10.23, 10.25, 38.35], [9.21, 7.16, 37.94], [8.13, 9.16, 35.68], [1.05, 8.15, 35.67], [10.23, 10.25, 35.61], [9.43, 7.1, 33.16], [7.94, 3.58, 32.26]], "relaxed_positions_A": [[0.0, 0.01, 6.52], [2.56, 2.57, 7.25], [2.57, 0.0, 9.5], [10.27, 2.57, 9.5], [0.0, 0.0, 9.09], [2.57, 2.57, 11.99], [0.0, 0.0, 12.67], [2.57, 2.57, 15.25], [0.0, 0.0, 15.93], [0.0, 2.57, 18.27], [2.57, 0.0, 18.27], [2.57, 2.57, 18.27], [0.0, 0.0, 20.61], [2.57, 2.57, 21.29], [0.0, 0.0, 23.87], [2.57, 2.57, 24.55], [2.59, 0.19, 26.94], [10.07, 2.57, 27.0], [0.03, 10.27, 27.45], [2.81, 2.49, 29.3], [0.16, 0.03, 29.99], [0.0, 5.15, 6.52], [2.56, 7.7, 7.25], [2.57, 5.14, 9.5], [10.27, 7.71, 9.5], [0.0, 5.14, 9.09], [2.57, 7.7, 11.99], [0.0, 5.14, 12.67], [2.57, 7.7, 15.25], [0.0, 5.14, 15.93], [0.0, 7.7, 18.27], [2.57, 5.14, 18.27], [2.57, 7.7, 18.27], [0.0, 5.14, 20.61], [2.57, 7.7, 21.29], [0.0, 5.14, 23.87], [2.57, 7.7, 24.55], [2.56, 4.88, 26.95], [0.2, 7.69, 26.99], [10.26, 5.14, 27.11], [2.52, 7.46, 29.3], [10.19, 5.18, 29.95], [5.14, 0.01, 6.52], [7.7, 2.57, 7.25], [7.7, 0.0, 9.5], [5.13, 2.57, 9.5], [5.14, 0.0, 9.09], [7.7, 2.57, 11.99], [5.14, 0.0, 12.67], [7.7, 2.57, 15.25], [5.14, 0.0, 15.93], [5.14, 2.57, 18.27], [7.7, 0.0, 18.27], [7.7, 2.57, 18.27], [5.14, 0.0, 20.61], [7.7, 2.57, 21.29], [5.14, 0.0, 23.87], [7.7, 2.57, 24.55], [7.71, 10.06, 27.04], [5.37, 2.55, 26.92], [5.15, 10.26, 27.11], [7.73, 2.8, 29.3], [5.14, -0.0, 29.95], [5.14, 5.15, 6.52], [7.7, 7.7, 7.25], [7.7, 5.14, 9.5], [5.13, 7.71, 9.5], [5.14, 5.14, 9.09], [7.7, 7.7, 11.99], [5.14, 5.14, 12.67], [7.7, 7.7, 15.25], [5.14, 5.14, 15.93], [5.14, 7.7, 18.27], [7.7, 5.14, 18.27], [7.7, 7.7, 18.27], [5.14, 5.14, 20.61], [7.7, 7.7, 21.29], [5.14, 5.14, 23.87], [7.7, 7.7, 24.55], [7.7, 5.36, 26.9], [4.9, 7.7, 26.94], [5.12, 5.13, 26.83], [7.46, 7.7, 29.3], [5.13, 5.11, 29.72], [6.12, 8.19, 54.92], [5.09, 5.11, 54.74], [4.07, 7.16, 52.33], [7.15, 6.14, 52.33], [6.12, 8.19, 52.42], [5.09, 5.11, 49.96], [6.12, 8.19, 49.55], [5.09, 5.11, 46.72], [6.12, 8.19, 46.31], [7.15, 6.14, 43.95], [4.07, 7.16, 43.95], [5.09, 5.11, 43.95], [6.12, 8.19, 41.6], [5.09, 5.11, 41.18], [6.12, 8.19, 38.35], [5.1, 5.11, 37.94], [4.1, 7.18, 35.62], [7.17, 6.1, 35.62], [6.12, 8.16, 35.89], [5.11, 5.11, 33.18], [3.58, 2.3, 32.3], [8.17, 4.08, 54.92], [7.15, 1.0, 54.74], [6.12, 3.05, 52.33], [9.2, 2.03, 52.33], [8.18, 4.08, 52.42], [7.15, 1.0, 49.96], [8.17, 4.08, 49.55], [7.15, 1.0, 46.72], [8.18, 4.08, 46.31], [9.2, 2.03, 43.95], [6.12, 3.06, 43.95], [7.15, 1.0, 43.95], [8.18, 4.08, 41.6], [7.15, 1.0, 41.18], [8.18, 4.08, 38.35], [7.15, 1.0, 37.94], [6.09, 3.04, 35.62], [9.15, 2.07, 35.68], [8.15, 4.08, 35.88], [7.06, 0.76, 33.14], [6.66, 7.91, 32.27], [2.01, 6.13, 54.92], [0.98, 3.05, 54.74], [10.23, 5.11, 52.33], [3.04, 4.08, 52.33], [2.01, 6.14, 52.42], [0.99, 3.06, 49.96], [2.01, 6.14, 49.55], [0.99, 3.05, 46.72], [2.01, 6.14, 46.31], [3.04, 4.08, 43.95], [10.23, 5.11, 43.95], [0.99, 3.06, 43.95], [2.01, 6.14, 41.6], [0.98, 3.06, 41.18], [2.01, 6.14, 38.35], [0.99, 3.05, 37.94], [10.23, 5.1, 35.58], [3.03, 4.12, 35.62], [2.04, 6.14, 35.88], [0.75, 3.13, 33.12], [10.21, 10.24, 33.36], [4.07, 2.02, 54.92], [3.04, 9.22, 54.74], [2.01, 1.0, 52.33], [5.09, 10.24, 52.33], [4.07, 2.03, 52.42], [3.04, 9.22, 49.96], [4.07, 2.03, 49.55], [3.04, 9.22, 46.72], [4.07, 2.03, 46.31], [5.1, 10.25, 43.95], [2.01, 1.0, 43.95], [3.04, 9.22, 43.95], [4.07, 2.03, 41.6], [3.04, 9.22, 41.18], [4.07, 2.03, 38.35], [3.04, 9.22, 37.94], [2.06, 1.06, 35.67], [5.09, 10.24, 35.58], [4.06, 2.06, 35.87], [3.12, 9.47, 33.13], [2.31, 6.65, 32.28], [10.23, 10.24, 54.92], [9.2, 7.16, 54.74], [8.17, 9.22, 52.33], [0.98, 8.19, 52.33], [10.23, 10.24, 52.42], [9.2, 7.16, 49.96], [10.23, 10.25, 49.55], [9.2, 7.16, 46.72], [10.23, 10.24, 46.31], [0.99, 8.19, 43.95], [8.18, 9.22, 43.95], [9.2, 7.16, 43.95], [10.23, 10.25, 41.6], [9.2, 7.16, 41.18], [10.23, 10.24, 38.35], [9.2, 7.16, 37.94], [8.13, 9.16, 35.68], [1.04, 8.14, 35.68], [10.23, 10.24, 35.58], [9.46, 7.07, 33.15], [7.92, 3.56, 32.28]], "largest_force_eV_per_A": 0.022}, "notes_on_the_results": {"warnings": ["In r²SCAN's narrower gaps the two crystals' bands overlap, so charge that passes between them may make the offsets too small.", "The crystals have begun to react or mix, and the values include that. These atoms have lost at least half of their shortest bonds to their own crystal, and are bonded to the other: 4 Ca of Ca₄Bi₂O (from O to As)."]}, "run_times": ["structure search with the learned potential PET-MAD and D3 (189 atoms): 230 s on 16 vCPUs (AMD EPYC).", "r²SCAN+rVV10 potentials and edges of a bulk crystal in our DFT code, 2 runs (7 atoms): 6 to 9 s each on 16 vCPUs (AMD EPYC, Intel Xeon).", "HSE06 band edges of a bulk crystal in our DFT code, 2 runs (7 atoms): 7 to 10 s each on 16 vCPUs (AMD EPYC).", "r²SCAN+rVV10 relaxation of a slab in our DFT code, 3 runs (84 to 189 atoms): 226 to 1,205 s each on 16 vCPUs (Intel Xeon).", "r²SCAN+rVV10 single point of a slab in our DFT code, 3 runs (84 to 189 atoms): 100 to 517 s each on 16 vCPUs (AMD EPYC, Intel Xeon)."]}